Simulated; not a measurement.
{"property": "local vibrational modes of a defect", "host": "wurtzite AlN", "formula": "AlN", "defect": "an interstitial C", "symbol": "C_i", "charge": "+2", "space_group_of_the_host": "P6_3mc", "series": ["Local modes of an interstitial atom in wurtzite AlN", "Local modes of C_i in wurtzite AlN, by charge", "Local modes of C_i(+2) across hosts"], "method": "Every value is calculated by DFT, and not measured, in the plane-wave PAW program VASP 6.6.1, and is in the meta-GGA r²SCAN unless it's under another method's name. The cell has 72 sites, on the lattice of r²SCAN in our DFT code, with one mean-value k-point, a cutoff of 500 eV and the PAW files Al, C_GW_new and N_GW_new. Its charge has a uniform background, and its forces no correction for that. Each run began with a rough one in PBEsol, from neutral atoms, whose mismatch in charge can set off a BRMIX warning there. The form and spin that it starts from were the lowest at this charge in HSE06, in a search of many sites, shapes and spins in our DFT code, in which this charge is stable for some Fermi levels. That leaves out states whose carrier spreads into the host's bands. Such a search misses a lower form in about 4% of cases. r²SCAN relaxed that start, and moved the light atom (C#1) by ±0.02 Å along three axes. The other force constants began as the perfect supercell's in r²SCAN, with guessed springs for new bonds. Those that a local mode needs were then calculated, by further moves along it, until at least 95% of it lay along calculated moves. That analysis is by our own code. To compare methods, the screened hybrid HSE06 and the GGAs PBEsol and RPBE were each set to relax the defect in that cell, and to move it there along the highest of those modes, up to three (only the highest of a degenerate set), allowing for a small change in their shape. All keep that one lattice. Each method's own would change its values. There is no dispersion term, spin–orbit coupling, temperature or zero-point expansion of the lattice.", "lab_check": "For modes of heavier atoms, r²SCAN passed a check against 45 measured lines in semiconductors, with none in an oxide. It found no mode for one. Its harmonic values of the rest were 2.0% off on average and 9% at worst, and its changes between defects in one host were 8% off, with the right sign in 269 of the 270 that were over 3%. HSE06 was about 2% off, and PBEsol and RPBE 3 to 4% too low. Over both H and heavier atoms, 45 isotope shifts were 4.6% off. Most of the measured lines were read in abstracts, reviews and tables, and no mode in a gap of the host's bands was among them.", "known_error": "In 95 defects in oxides, nitrides and other crystals with wide gaps, a cell of about twice this size changed local modes by 0.5% on average and 2.6% at most, but for one that relaxed otherwise. A 2×2×2 k-mesh changed those of about 120 defects by 0.2% on average and 3% at most. Harder PAW files at 950 eV changed 115 defects' modes by 0.5% on average and 7% at most. Moving every atom changed three defects' by at most 0.2%. A mode near a band's edge can count as local in one cell and not in another, and one can be missed if it's weakly localised, above all in a gap, or if it lies mostly on a displaced neighbour. Under 1,000 cm⁻¹ HSE06's values, which come from its forces, are now and then rough. ", "definitions": "A local mode here lies outside the perfect crystal's phonon bands (over 1% above their top, or in a gap and 2.5% clear of them), and has at least 30% of its kinetic energy on the light atoms and their neighbours. The defect's other atoms may have modes of their own, which are given apart, and only where they were calculated and lie over 2% above the bands. The point group is that of the atoms within about 3 Å of the defect, to 0.05 Å. Modes that it makes degenerate are given as one, at their mean, since the cell's shape and its k-points can split them, and can lower the point group too. Wavenumbers are harmonic unless they're called anharmonic, and are for each element's commonest isotope. Whether a mode shows in infrared absorption or Raman scattering isn't calculated. A light atom's force constants and own wavenumbers are with every other atom held, along its three principal axes, and aren't lines of a spectrum. Its quartiles are those of the wavenumbers among which its kinetic energy along that axis is shared once all atoms move. Inside the host's bands these are rough, since they rest mostly on the perfect crystal's force constants, and are no sharp lines. A small v is a vacancy.", "structure_in_r²SCAN": {"shape": "One C lies 0.73 Å from a 4-fold site of N, with 1 N at 1.19 Å and 1 Al at 1.92 Å. Of the host's other atoms, these have drawn together: Al–N from 3.08 to 2.20 Å. Of the host's other atoms, these have drawn apart: Al–N from 1.90 to 3.11 Å.", "point_group": "C3v", "atoms_Å": {"C#1": "0.000 0.000 0.000", "N#2": "0.001 0.004 1.186", "Al#3": "0.000 0.000 -1.921"}, "largest_force_left_eV/Å": 0.006}, "electrons_in_r²SCAN": {"net_spin_μB": 0, "least_gap_within_one_spin_at_the_k_point_eV": 3.17, "energies_of_other_net_spins_above_it_unrelaxed_eV": {"2 μB": 3.16}}, "top_of_the_host's_phonon_bands_in_r²SCAN": "898 cm⁻¹, from the force constants of a perfect cell of 160 sites. Those lack the long-range field of the longest longitudinal optical waves, which may lie higher, or in a gap. Without that field a gap among the optical bands can also close, and a mode in it then isn't listed.", "local_modes": [{"r²SCAN_wavenumber_cm⁻¹": 2023, "degeneracy": 1, "lies": "125% above the host's phonon bands", "motion": "It mainly stretches N#2–C#1.", "shares_of_its_kinetic_energy": {"C#1": 0.56, "N#2": 0.43}, "moves_for_a_longest_of_1": {"C#1": "0.00 0.00 -1.00", "N#2": "0.00 0.00 0.81"}, "changes_of_bonds_with_those_moves": {"C#1–N#2": 1.81, "C#1–Al#3": -1.04}, "direction_of_C#1's_move": "0° from the c axis", "isotopes_in_r²SCAN": [{"change": "¹³C in place of ¹²C at C#1", "wavenumber_cm⁻¹": 1979, "shift_cm⁻¹": -44.4}, {"change": "¹⁵N in place of ¹⁴N at N#2", "wavenumber_cm⁻¹": 1994, "shift_cm⁻¹": -29.2}], "by_method_cm⁻¹": {"r²SCAN": 2023, "HSE06": 2120, "PBEsol": 1954, "RPBE": 1955}, "methods'_range_as_%_of_their_mean": 8.2}], "light_atoms_in_r²SCAN": [{"atom": "C#1", "neighbours_Å": {"N#2": 1.186, "Al#3": 1.921}, "angle_between_them_°": 180, "principal_axes": [{"axis": "0.00 0.00 1.00", "force_constant_eV/Å²": 105.2, "own_wavenumber_cm⁻¹": 1544, "quartiles_cm⁻¹": [420, 2020, 2020]}, {"axis": "0.03 1.00 0.00", "force_constant_eV/Å²": 6.14, "own_wavenumber_cm⁻¹": 373, "quartiles_cm⁻¹": [290, 390, 400]}, {"axis": "1.00 -0.03 0.00", "force_constant_eV/Å²": 6.1, "own_wavenumber_cm⁻¹": 372, "quartiles_cm⁻¹": [300, 390, 400]}]}], "bonds_by_method_Å": {"C#1–N#2": {"r²SCAN": 1.186, "HSE06": 1.176, "PBEsol": 1.198, "RPBE": 1.198}}, "host_crystal": {"primitive_cell_Å": ["3.1071 0.0000 0.0000", "-1.5536 2.6908 0.0000", "0.0000 0.0000 4.9789"], "supercell_matrices": {"72 sites": [[-3, -1, -1], [3, 1, -1], [0, -3, 1]]}}, "run_times": ["r²SCAN relaxation, force constants and local modes, in VASP, in the small cell (73 atoms): 953 s on 16 vCPUs (AMD EPYC).", "HSE06 relaxation and displacements, in VASP, in the small cell (73 atoms): 643 s on 16 vCPUs (AMD EPYC).", "PBEsol relaxation and displacements, in VASP, in the small cell (73 atoms): 111 s on 16 vCPUs (AMD EPYC).", "RPBE relaxation and displacements, in VASP, in the small cell (73 atoms): 126 s on 16 vCPUs (AMD EPYC).", "r²SCAN single point at another spin, in VASP, in the small cell (73 atoms): 94 s on 16 vCPUs (AMD EPYC)."]}